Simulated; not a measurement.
{"title": "Ordered monolayers of R–SH (R = octyl) on bare rutile GeO₂(110)", "method": "Plane-wave PAW DFT in VASP 6.6.1, at 0 K with no vibrations. rev-vdW-DF2 relaxed the structures, and r²SCAN+rVV10, optB88-vdW and BEEF-vdW are single points on those. The three vdW-DFs use VASP's recommended PAW datasets at 500 eV, and r²SCAN+rVV10 harder ones at 600 eV. The single points have real-space projectors, a dipole correction and on a metal a finer mesh of k-points than the relaxations. Smearing is Gaussian, of 0.15 eV on a metal and otherwise 0.03, and energies are extrapolated to none. At each density, rigid molecules with extended chains were packed from random starts, the learned potential PET-MAD-S with D3 relaxed and varied the best of those, and DFT relaxed the lowest few. The free molecule is the lowest of up to four conformers, with its chain extended. A second search on the potential began from the lowest arrangements of the heads and their protons that it had found with ethyl tails.", "known_errors": "This kind of calculation missed our marks against measured monolayers, each of which was compared at its measured density, or else at the one with the lowest energy per molecule. For 33 layers the change of work function was off by 0.5 to 0.6 eV (69 to 87%, by the functional), mostly too negative, which is about as poor as guessing one value. Only 8 of those were measured from a clean face, and there rev-vdW-DF2 was off by 0.4 eV (56%). The tilts of 22 were off by 23° (109%), mostly too large. The thicknesses of 13 were off by 18%, and the densities of 18 by 19%, both mostly too small. The energies are unchecked. A second, harder search of 55 random layers found a packing over 0.1 eV lower for 3 of them, by up to 0.3 eV (16%). It moved their changes of work function, which depend strongly on the packing, by about 0.14 eV (12%) on average, and by up to 1.6 eV. Finer k-points moved 16 layers' energies by at most 0.02 eV (0.3% on average). The layer is a perfect crystal with at most three molecules in its cell, on a flat face. So small a cell can space the heads unevenly, which overstates a layer's crowding. A real layer has disordered chains, domains and pinholes, and may rebuild the face, as thiolates do on Cu, Ag and Au by binding adatoms. The search started from the stated form of the head, with acidic protons free to move, so another form may be lower. No barrier to forming the layer, or to its falling apart, was calculated. The energies leave out the entropy that a gas loses on binding, and any solvent, so they don't by themselves say which density forms. ", "face": {"name": "bare rutile GeO₂(110)", "made": "The slab was cut from the bulk crystal, with 4 trilayers, of which the lowest 2 are held. Its back is bare and relaxed. It keeps the lattice constants of r²SCAN+rVV10, and was relaxed again in each layer's own cell.", "caveat": "Binding on this face changes with the number of layers. On the bare slab, split water is bound about 0.1 eV (7%) more weakly than with five or six."}, "molecule": {"formula": "C₈H₁₈S", "smiles": "SCCCCCCCC", "R": "octyl"}, "equation": "R–SH → RS* + H*", "notation": "* marks what is on the face, and a negative energy is downhill from the clean face and the gas. The H* is on one of the face's anions. A tilt is from the face's normal, and the thickness runs from the clean face's highest atom to each molecule's highest, both other than H, and is averaged over the cell's molecules. The change of work function is that of the vacuum level over the face, against that under the slab. It leaves out band bending.", "layers": [{"molecules_per_nm²": 4.2, "area_per_molecule_Å²": 23.8, "molecules_in_the_cell": 3, "k_points": "3×2", "energy_of_the_equation_per_molecule_eV": {"rev-vdW-DF2": -1.72, "r²SCAN+rVV10": -1.83, "optB88-vdW": -2.03, "BEEF-vdW": -1.36}, "energy_per_area_in_rev-vdW-DF2_eV_per_nm²": -7.2, "change_of_work_function_eV": {"rev-vdW-DF2": -1.73, "r²SCAN+rVV10": -1.74, "optB88-vdW": -1.74, "BEEF-vdW": -1.68}, "tilt_of_each_tail_degrees": [33, 48, 34], "thickness_Å": 9.7, "gauche_bonds_within_the_cell's_tails": 0, "each_molecule's_bonds_to_the_face_Å": ["S–Ge 2.31", "none", "S–Ge 2.29"], "packings_relaxed_with_the_potential": 476, "DFT's_other_packings_above_it_eV_per_molecule": [0.05, 0.18], "notes_on_the_results": {"doubts": ["Not every molecule has a bond to the face, going by distances.", "Protons moved as it relaxed. In each cell the molecules have given 2 to the face, where by the equation they give 3. The values are of the relaxed structure."]}}, {"molecules_per_nm²": 3.74, "area_per_molecule_Å²": 26.8, "molecules_in_the_cell": 2, "k_points": "2×3", "energy_of_the_equation_per_molecule_eV": {"rev-vdW-DF2": -1.82, "r²SCAN+rVV10": -2.02, "optB88-vdW": -2.12, "BEEF-vdW": -1.2}, "energy_per_area_in_rev-vdW-DF2_eV_per_nm²": -6.8, "change_of_work_function_eV": {"rev-vdW-DF2": -1.83, "r²SCAN+rVV10": -1.84, "optB88-vdW": -1.83, "BEEF-vdW": -1.78}, "tilt_of_each_tail_degrees": [47, 55], "thickness_Å": 7.7, "gauche_bonds_within_the_cell's_tails": 0, "each_molecule's_bonds_to_the_face_Å": ["S–Ge 2.34", "S–Ge 2.34"], "packings_relaxed_with_the_potential": 480, "DFT's_other_packings_above_it_eV_per_molecule": [0.04, 0.08]}, {"molecules_per_nm²": 2.8, "area_per_molecule_Å²": 35.7, "molecules_in_the_cell": 1, "k_points": "3×3", "energy_of_the_equation_per_molecule_eV": {"rev-vdW-DF2": -2.06, "r²SCAN+rVV10": -2.22, "optB88-vdW": -2.36, "BEEF-vdW": -1.61}, "energy_per_area_in_rev-vdW-DF2_eV_per_nm²": -5.8, "change_of_work_function_eV": {"rev-vdW-DF2": -1.78, "r²SCAN+rVV10": -1.8, "optB88-vdW": -1.78, "BEEF-vdW": -1.73}, "tilt_of_each_tail_degrees": [58], "thickness_Å": 6.7, "gauche_bonds_within_the_cell's_tails": 0, "each_molecule's_bonds_to_the_face_Å": ["S–Ge 2.31"], "packings_relaxed_with_the_potential": 204, "DFT's_other_packings_above_it_eV_per_molecule": [0.03, 0.09]}], "between_the_densities": {"molecules_per_nm²_with_the_lowest_energy_per_molecule": {"rev-vdW-DF2": 2.8, "r²SCAN+rVV10": 2.8, "optB88-vdW": 2.8, "BEEF-vdW": 2.8}, "one_density_is_within_0.05_eV_of_the_lowest_in_every_method": true, "energy_of_each_added_molecule_eV": {"from 2.80 to 3.74 per nm²": {"rev-vdW-DF2": -1.1, "r²SCAN+rVV10": -1.4, "optB88-vdW": -1.4, "BEEF-vdW": 0.0}, "from 3.74 to 4.20 per nm²": {"rev-vdW-DF2": -0.9, "r²SCAN+rVV10": -0.3, "optB88-vdW": -1.3, "BEEF-vdW": -2.6}}, "note": "An added molecule's energy is a small difference between two layers, which magnifies their errors several times."}, "structure_of_one_layer": {"molecules_per_nm²": 3.74, "cell_Å": [[-8.294, 1.68, 0.0], [1.318, -6.722, 0.0], [0.0, 0.0, 42.0]], "atoms_Å": ["O -4.15 0.84 1.00 held", "Ge -2.33 -1.68 2.46 held", "Ge -1.67 -5.04 2.07 held", "O -1.84 0.10 2.16 held", "O -2.81 -3.46 2.16 held", "O -4.15 0.84 3.44 held", "O -2.33 -1.68 4.26 held", "Ge -4.15 0.84 5.28 held", "Ge -3.49 -2.52 5.51 held", "O -2.38 -4.05 5.39 held", "O -0.95 -6.03 5.39 held", "O -2.33 -1.68 6.68 held", "O -4.18 0.83 7.30", "Ge -2.34 -1.67 8.62", "Ge -1.70 -5.06 8.48", "O -1.87 0.14 8.55", "O -2.79 -3.50 8.59", "O -4.12 0.84 9.81", "O -2.37 -1.63 10.49", "Ge -4.14 0.85 11.92", "Ge -3.46 -2.45 11.81", "O -2.35 -4.02 11.74", "O -0.92 -5.95 11.76", "O -2.34 -1.64 12.98", "O -0.51 -4.20 1.00 held", "Ge -0.00 -0.00 2.46 held", "Ge 0.66 -3.36 2.07 held", "O -6.49 -3.26 2.16 held", "O -0.49 -1.78 2.16 held", "O -0.51 -4.20 3.44 held", "O -0.00 -0.00 4.26 held", "Ge -0.51 -4.20 5.28 held", "Ge -1.16 -0.84 5.51 held", "O -0.06 -2.37 5.39 held", "O -6.92 -2.67 5.39 held", "O -0.00 -0.00 6.68 held", "O -0.51 -4.19 7.27", "Ge -0.01 0.00 8.63", "Ge 0.67 -3.34 8.47", "O -6.52 -3.22 8.58", "O -0.46 -1.81 8.58", "O -0.50 -4.21 9.67", "O -0.04 0.00 10.54", "Ge -0.53 -4.19 11.44", "Ge -1.23 -0.85 11.79", "O -0.12 -2.41 11.68", "O -6.99 -2.68 11.81", "O -0.01 -0.01 13.02", "O -6.47 -0.84 1.00 held", "Ge -4.65 -3.36 2.46 held", "Ge -5.31 0.00 2.07 held", "O -4.17 -1.58 2.16 held", "O -5.14 -5.14 2.16 held", "O -6.47 -0.84 3.44 held", "O -4.65 -3.36 4.26 held", "Ge -6.47 -0.84 5.28 held", "Ge -5.82 -4.20 5.51 held", "O -6.03 0.99 5.39 held", "O -4.60 -0.99 5.39 held", "O -4.65 -3.36 6.68 held", "O -6.46 -0.81 7.31", "Ge -4.66 -3.35 8.64", "Ge -5.31 0.01 8.61", "O -4.21 -1.54 8.57", "O -5.12 -5.16 8.62", "O -6.49 -0.86 9.82", "O -4.67 -3.29 10.57", "Ge -6.52 -0.82 11.82", "Ge -5.84 -4.20 11.73", "O -6.03 1.02 11.73", "O -4.63 -0.96 11.83", "O -4.69 -3.34 13.05", "S -2.65 -5.41 14.21", "C -2.59 -6.93 15.24", "C -1.32 -7.07 16.06", "C -1.38 -8.39 16.84", "C -0.32 -8.51 17.93", "C -0.42 -9.83 18.70", "C 0.73 -10.09 19.67", "C 0.63 -11.44 20.37", "C 1.82 -11.75 21.28", "H -2.71 -7.79 14.56", "H -3.47 -6.89 15.90", "H -1.23 -6.23 16.77", "H -0.43 -7.04 15.40", "H -1.28 -9.23 16.12", "H -2.38 -8.50 17.30", "H -0.42 -7.67 18.64", "H 0.69 -8.42 17.48", "H -1.38 -9.86 19.25", "H -0.47 -10.67 17.98", "H 1.69 -10.04 19.12", "H 0.77 -9.28 20.43", "H 0.53 -12.23 19.61", "H -0.31 -11.47 20.96", "H 1.93 -11.00 22.07", "H 1.71 -12.73 21.77", "H 2.76 -11.77 20.70", "S 1.55 -2.26 14.13", "C 0.28 -3.45 14.70", "C 0.66 -3.93 16.10", "C 1.82 -4.92 16.13", "C 2.12 -5.44 17.54", "C 3.17 -6.55 17.55", "C 3.42 -7.13 18.94", "C 4.42 -8.29 18.93", "C 4.65 -8.92 20.30", "H 0.27 -4.33 14.03", "H -0.70 -2.97 14.67", "H -0.24 -4.41 16.54", "H 0.89 -3.06 16.75", "H 2.72 -4.45 15.70", "H 1.57 -5.78 15.48", "H 1.19 -5.82 18.00", "H 2.46 -4.60 18.18", "H 2.83 -7.36 16.87", "H 4.12 -6.18 17.12", "H 3.78 -6.34 19.62", "H 2.46 -7.48 19.37", "H 5.38 -7.93 18.51", "H 4.06 -9.06 18.22", "H 3.72 -9.32 20.71", "H 5.38 -9.74 20.25", "H 5.04 -8.17 21.02", "H -4.23 -3.99 13.67", "H 0.50 -0.74 13.57"]}, "run_times": ["rev-vdW-DF2 relaxation of a molecule in VASP, with the learned potential PET-MAD-S choosing the steps, 2 runs (27 atoms): 268 to 273 s each on 32 vCPUs (AMD EPYC).", "single points of a molecule in VASP, in rev-vdW-DF2, optB88-vdW, BEEF-vdW (27 atoms): 271 s on 32 vCPUs (AMD EPYC).", "single points of a molecule in VASP, in r²SCAN+rVV10 (27 atoms): 659 s on 32 vCPUs (AMD EPYC).", "search over packings with the learned potential PET-MAD-S and D3, 12 runs (90 to 177 atoms): 500 to 2,667 s each on 32 vCPUs (AMD EPYC, Intel Xeon).", "rev-vdW-DF2 relaxation in VASP, with the learned potential PET-MAD-S choosing the steps, 16 runs (72 to 177 atoms): 436 to 5,787 s each on 32 vCPUs (AMD EPYC, Intel Xeon).", "single points in VASP, in rev-vdW-DF2, optB88-vdW, BEEF-vdW, 5 runs (72 to 177 atoms): 856 to 4,292 s each on 32 vCPUs (AMD EPYC, Intel Xeon).", "single points in VASP, in r²SCAN+rVV10, 6 runs (48 to 177 atoms): 466 to 2,180 s each on 32 vCPUs (AMD EPYC, Intel Xeon).", "single points in VASP, in rev-vdW-DF2, with spin, 3 runs (75 to 177 atoms): 577 to 1,576 s each on 32 vCPUs (AMD EPYC, Intel Xeon).", "search over packings with the learned potential PET-MAD-S and D3, 6 runs (57 to 75 atoms): 210 to 755 s each on 16 vCPUs (AMD EPYC, Intel Xeon).", "rev-vdW-DF2 relaxation in VASP, with the learned potential PET-MAD-S choosing the steps, 3 runs (48 atoms): 533 to 797 s each on 16 vCPUs (AMD EPYC).", "single points in VASP, in rev-vdW-DF2, optB88-vdW, BEEF-vdW (48 atoms): 926 s on 16 vCPUs (AMD EPYC)."]}